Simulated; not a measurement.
{"series": "OH replaced by X (7.5 per nm², or 2 for each (1×1) cell of the unreconstructed face), on hydroxylated monoclinic ZrO₂(001), with 7.5 bridging OH per nm²", "what_changes": "the halogen X", "about": "These values are gathered from the members' own records, and the series may have further members that aren't given here. A pair of members is compared in the methods that have both. The methods disagree on it if two put it in opposite orders, each by more than any stated margin, and it's otherwise too close to tell if one is within that margin. Signs are counted likewise. A percentage is null where the mean size is within the margin. Agreement between methods doesn't show that they're right.", "quantities": [{"quantity": "the mean energy of OH(surface) + HX(g) → X(surface) + H₂O(g), in eV", "methods_and_checks": ["r²SCAN+rVV10, on the lowest structures that a search on learned potentials and DFT's relaxations found. A mean or a change counts from the starting surface. RPBE, rev-vdW-DF2 and HSE06 are single points on the r²SCAN+rVV10 structures and lattice, and of those only rev-vdW-DF2 has dispersion. The cell keeps the untreated lattice, so a modified layer can be strained. Energies have no zero-point, thermal or spin–orbit terms, and none is a barrier. These values haven't been checked against measurements."], "members": [{"member": "F", "note": "The added atoms lie on the surface, and break none of its back bonds.", "r²SCAN+rVV10": -0.41, "RPBE": -0.52, "rev-vdW-DF2": -0.38, "HSE06": -0.44}, {"member": "Cl", "note": "The added atoms lie on the surface, and break none of its back bonds. New bonds among the surface's own atoms: 2 Zr–O.", "r²SCAN+rVV10": 0.06, "RPBE": 0.22, "rev-vdW-DF2": 0.08, "HSE06": 0.13}, {"member": "Br", "note": "The added atoms lie on the surface, and break none of its back bonds. New bonds among the surface's own atoms: 4 Zr–O.", "r²SCAN+rVV10": 0.09, "RPBE": 0.37, "rev-vdW-DF2": 0.13, "HSE06": 0.22}], "agreement": {"margin": 0.03, "all methods": {"on_each_member's_sign": {"agree": 3, "disagree": 0}, "on_each_pair's_order": {"agree": 2, "disagree": 0, "too_close_to_tell": 1}}, "RPBE against r²SCAN+rVV10": {"on_each_member's_sign": {"agree": 3, "disagree": 0}, "on_each_pair's_order": {"agree": 2, "disagree": 0, "too_close_to_tell": 1}, "mean_difference": 0.11, "mean_absolute_difference_as_percent_of_the_mean_size": 98.2, "mean_absolute_difference_in_changes_between_members_as_percent_of_their_mean_size": 78.0}, "rev-vdW-DF2 against r²SCAN+rVV10": {"on_each_member's_sign": {"agree": 3, "disagree": 0}, "on_each_pair's_order": {"agree": 2, "disagree": 0, "too_close_to_tell": 1}, "mean_difference": 0.03, "mean_absolute_difference_as_percent_of_the_mean_size": 16.1, "mean_absolute_difference_in_changes_between_members_as_percent_of_their_mean_size": 4.0}, "HSE06 against r²SCAN+rVV10": {"on_each_member's_sign": {"agree": 3, "disagree": 0}, "on_each_pair's_order": {"agree": 2, "disagree": 0, "too_close_to_tell": 1}, "mean_difference": 0.0567, "mean_absolute_difference_as_percent_of_the_mean_size": 41.1, "mean_absolute_difference_in_changes_between_members_as_percent_of_their_mean_size": 32.0}}}, {"quantity": "the rise of the vacuum level over the slab's inside, in eV", "methods_and_checks": ["r²SCAN+rVV10, on the lowest structures that a search on learned potentials and DFT's relaxations found. A mean or a change counts from the starting surface. RPBE, rev-vdW-DF2 and HSE06 are single points on the r²SCAN+rVV10 structures and lattice, and of those only rev-vdW-DF2 has dispersion. The cell keeps the untreated lattice, so a modified layer can be strained. Energies have no zero-point, thermal or spin–orbit terms, and none is a barrier. These values haven't been checked against measurements."], "members": [{"member": "F", "r²SCAN+rVV10": 0.88, "RPBE": 0.86, "rev-vdW-DF2": 0.87, "HSE06": 0.9}, {"member": "Cl", "r²SCAN+rVV10": 1.01, "RPBE": 1.04, "rev-vdW-DF2": 0.96, "HSE06": 0.96}, {"member": "Br", "r²SCAN+rVV10": 0.98, "RPBE": 0.98, "rev-vdW-DF2": 0.88, "HSE06": 0.92}], "agreement": {"margin": 0.03, "all methods": {"on_each_member's_sign": {"agree": 3, "disagree": 0}, "on_each_pair's_order": {"agree": 1, "disagree": 0, "too_close_to_tell": 2}}, "RPBE against r²SCAN+rVV10": {"on_each_member's_sign": {"agree": 3, "disagree": 0}, "on_each_pair's_order": {"agree": 2, "disagree": 0, "too_close_to_tell": 1}, "mean_difference": 0.00333, "mean_absolute_difference_as_percent_of_the_mean_size": 1.7, "mean_absolute_difference_in_changes_between_members_as_percent_of_their_mean_size": 38.5}, "rev-vdW-DF2 against r²SCAN+rVV10": {"on_each_member's_sign": {"agree": 3, "disagree": 0}, "on_each_pair's_order": {"agree": 1, "disagree": 0, "too_close_to_tell": 2}, "mean_difference": -0.0533, "mean_absolute_difference_as_percent_of_the_mean_size": 5.6, "mean_absolute_difference_in_changes_between_members_as_percent_of_their_mean_size": 69.2}, "HSE06 against r²SCAN+rVV10": {"on_each_member's_sign": {"agree": 3, "disagree": 0}, "on_each_pair's_order": {"agree": 1, "disagree": 0, "too_close_to_tell": 2}, "mean_difference": -0.03, "mean_absolute_difference_as_percent_of_the_mean_size": 4.5, "mean_absolute_difference_in_changes_between_members_as_percent_of_their_mean_size": 61.5}}}, {"quantity": "the energy to take off ZrX₄(g), in eV", "methods_and_checks": ["r²SCAN+rVV10. Each value is one local removal from the lowest structure that a search found, with ligands from within 5 Å. What stays behind was only relaxed, so a value is an upper bound, and can jump by several eV between members with the atom that was within reach and how well its hole heals. All the methods share those structures, so their agreement doesn't make such a jump a trend in etching. None has been checked against a measurement. RPBE, rev-vdW-DF2 and HSE06 are single points on the r²SCAN+rVV10 structures and lattice, and of those only rev-vdW-DF2 has dispersion. The cell keeps the untreated lattice, so a modified layer can be strained. Energies have no zero-point, thermal or spin–orbit terms, and none is a barrier."], "members": [{"member": "F", "note": "Bonds cut: 4 Zr–O and 6 Zr–F. It had 2 of its 4 ligands, and took 2 from other atoms.", "r²SCAN+rVV10": 6.36, "RPBE": 3.18, "rev-vdW-DF2": 5.38, "HSE06": 5.01}, {"member": "Cl", "note": "Bonds cut: 4 Zr–O and 6 Zr–Cl. It had 2 of its 4 ligands, and took 2 from other atoms.", "r²SCAN+rVV10": 3.29, "RPBE": -1.27, "rev-vdW-DF2": 2.55, "HSE06": 1.21}, {"member": "Br", "note": "Bonds cut: 4 Zr–Br and 4 Zr–O. It had 2 of its 4 ligands, and took 2 from other atoms.", "r²SCAN+rVV10": 4.49, "RPBE": -0.98, "rev-vdW-DF2": 3.58, "HSE06": 1.97}], "agreement": {"margin": 0.03, "all methods": {"on_each_member's_sign": {"agree": 1, "disagree": 2}, "on_each_pair's_order": {"agree": 3, "disagree": 0}}, "RPBE against r²SCAN+rVV10": {"on_each_member's_sign": {"agree": 1, "disagree": 2}, "on_each_pair's_order": {"agree": 3, "disagree": 0}, "mean_difference": -4.4, "mean_absolute_difference_as_percent_of_the_mean_size": 93.4, "mean_absolute_difference_in_changes_between_members_as_percent_of_their_mean_size": 74.6}, "rev-vdW-DF2 against r²SCAN+rVV10": {"on_each_member's_sign": {"agree": 3, "disagree": 0}, "on_each_pair's_order": {"agree": 3, "disagree": 0}, "mean_difference": -0.877, "mean_absolute_difference_as_percent_of_the_mean_size": 18.6, "mean_absolute_difference_in_changes_between_members_as_percent_of_their_mean_size": 7.8}, "HSE06 against r²SCAN+rVV10": {"on_each_member's_sign": {"agree": 3, "disagree": 0}, "on_each_pair's_order": {"agree": 3, "disagree": 0}, "mean_difference": -1.98, "mean_absolute_difference_as_percent_of_the_mean_size": 42.1, "mean_absolute_difference_in_changes_between_members_as_percent_of_their_mean_size": 38.1}}}]}